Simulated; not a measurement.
{"property": "segregation of a dopant, solute or vacancy to a planar fault", "host": "CdTe", "host_structure": "zinc-blende", "fault": "intrinsic stacking fault on (1 1 1)", "guest": "Ag on a site of Cd, at a charge of −1", "series": ["Guests on sites of Cd at the intrinsic stacking fault on (1 1 1) in zinc-blende CdTe"], "definition": "A segregation energy is that of the cell with the guest at a site, less that with it at the reference, 8.1 Å from the fault's middle. A negative one means that the fault binds the guest. The cell has a uniform background of opposite charge, and no free carriers. The record is for this charge alone, which needn't be the stable one. The fault is polar: in r²SCAN an electron's potential energy steps by +0.015 eV across it, as the height rises towards the cation face. So a negative guest lies 0.015 eV higher anywhere above the fault, until free carriers screen the step. Its energies are shifted to count from the crystal on the other side, with the repeated cell's own field taken out. Every method takes r²SCAN's step, so they agree more than they otherwise would.", "method": "r²SCAN, with plane waves and PAW, in a fixed periodic cell of 120 sites, in which the faults lie 19 Å apart and the guest 16.1 Å from its images. The learned potential PET-MAD, which knows no charge, relaxed 20 starts, with the guest or its neighbours pushed off each site. r²SCAN relaxed every atom, from each ideal site, shaken and without symmetry. The plane waves faded out smoothly about a cutoff of 420 eV, with Gaussian smearing of 0.01 eV, and energies are taken to zero width. The k-mesh was 2×2×1, shifted off Γ. The DFT code's search for lower electronic states ran on each final structure, and included magnetic ones. HSE06 and PBEsol repeated the main sites as single points on r²SCAN's structures, at 330 and 330 eV. The structures were scaled by 0.990 for PBEsol, which brings the pure host to that functional's own volume. There is no spin–orbit coupling, and no vibration or temperature. Neighbours are listed out to 3.46 Å, or to 1.22 times the nearest one's distance if that is more.", "known_errors": "No segregation energy has been checked against a measurement. Wider or longer cells moved ten guests' energies by 0.003 eV (3%) on average, and at most by 0.019. A search with about three times the starts, and harder shakes, changed one of 32 cases drawn at random by over 0.01 eV: an interstitial H, by 0.08. None of those guests had a lone pair.", "segregation_energy_on_the_site_nearest_the_fault's_middle_eV": {"r2SCAN": 0.022, "HSE06": 0.019, "PBEsol": 0.024}, "agreement": "The methods agree on the sign. They span 0.005, or 23% of their mean size.", "lowest_site_near_the_fault": {"height_ang": -3.32, "segregation_energy_eV": {"r2SCAN": 0.008, "HSE06": 0.006, "PBEsol": 0.01}}, "sites": [{"height_ang": 0.48, "segregation_energy_eV": {"r2SCAN": 0.022, "HSE06": 0.019, "PBEsol": 0.024}, "r2SCAN": {"without_the_guest": {"stacking": "hexagonal", "neighbours_ang": "4 Te at 2.842", "bader_charge_e": 0.63}, "neighbours_ang": "4 Te at 2.795", "move_off_the_site_ang": 0.01, "bader_charge_e": 0.16, "gap_on_a_mesh_that_misses_the_band_edges_eV": 1.93}}, {"height_ang": -3.32, "segregation_energy_eV": {"r2SCAN": 0.008, "HSE06": 0.006, "PBEsol": 0.01}, "r2SCAN": {"without_the_guest": {"stacking": "hexagonal", "neighbours_ang": "4 Te at 2.842", "bader_charge_e": 0.62}, "neighbours_ang": "3 Te at 2.793, 1 Te at 2.798", "move_off_the_site_ang": 0.0, "bader_charge_e": 0.16, "gap_on_a_mesh_that_misses_the_band_edges_eV": 1.97}}, {"height_ang": 4.27, "segregation_energy_eV": {"r2SCAN": 0.02}, "r2SCAN": {"without_the_guest": {"stacking": "cubic", "neighbours_ang": "4 Te at 2.840", "bader_charge_e": 0.62}, "neighbours_ang": "1 Te at 2.788, 3 Te at 2.794", "move_off_the_site_ang": 0.01, "bader_charge_e": 0.16, "gap_on_a_mesh_that_misses_the_band_edges_eV": 1.94}}, {"height_ang": -7.11, "segregation_energy_eV": {"r2SCAN": -0.001}, "r2SCAN": {"without_the_guest": {"stacking": "cubic", "neighbours_ang": "4 Te at 2.839", "bader_charge_e": 0.62}, "neighbours_ang": "4 Te at 2.790", "move_off_the_site_ang": 0.0, "bader_charge_e": 0.16, "gap_on_a_mesh_that_misses_the_band_edges_eV": 2.02}}, {"height_ang": 8.05, "role": "the reference", "stands_at_eV": 0.015, "r2SCAN": {"without_the_guest": {"stacking": "cubic", "neighbours_ang": "4 Te at 2.839", "bader_charge_e": 0.62}, "neighbours_ang": "4 Te at 2.791", "move_off_the_site_ang": 0.0, "bader_charge_e": 0.16, "gap_on_a_mesh_that_misses_the_band_edges_eV": 1.99}}], "clean_fault_r2SCAN": {"energy_mJ_per_m2": 9.3, "expansion_along_the_normal_ang": 0.017, "volume_for_each_site_ang3": 35.28}, "perfect_crystal_r2SCAN": {"space_group": "F-43m (216)", "unstrained_cell_to_which_the_indices_refer": {"a_ang": 6.558, "b_ang": 6.558, "c_ang": 6.558, "alpha": 90.0, "beta": 90.0, "gamma": 90.0}, "bulk_modulus_at_fixed_shape_and_sites_GPa": 40, "unstrained_gap_eV": 1.17}, "structures_r2SCAN": {"about": "The atoms are those nearest the guest, in Å from it, with z along the fault's normal.", "cell_ang": [[13.911, -8.031, 0.0], [0.0, 16.063, 0.0], [0.0, 0.0, 18.946]], "at_a_height_of_0.48_ang": ["Ag 0.000 0.000 0.000", "Te 0.001 -0.001 2.793", "Te -2.276 -1.315 -0.952", "Te 0.001 2.629 -0.952", "Te 2.277 -1.315 -0.951", "Cd -2.272 -1.313 3.771", "Cd 0.001 2.623 3.771", "Cd 2.274 -1.313 3.771", "Cd -4.598 -0.040 -0.043", "Cd -2.265 4.001 -0.043", "Cd 2.267 4.001 -0.043", "Cd -2.332 -3.964 -0.043", "Cd 4.600 -0.040 -0.043", "Cd 2.334 -3.964 -0.043", "Cd -2.321 -1.341 -3.756", "Cd 0.001 2.680 -3.756", "Cd 2.324 -1.341 -3.755", "Te 0.001 -0.001 -4.742"], "at_the_reference": ["Ag 0.000 0.000 0.000", "Te 2.279 1.314 -0.930", "Te -2.278 1.315 -0.931", "Te 0.001 -0.001 2.791", "Te 0.001 -2.631 -0.931", "Cd -2.270 -1.312 3.772", "Cd 0.000 2.620 3.773", "Cd 2.272 -1.312 3.774", "Cd -4.598 0.034 -0.029", "Cd 2.332 1.345 -3.729", "Cd 4.599 0.034 -0.028", "Cd -2.267 -4.002 -0.030", "Cd -2.330 3.964 -0.028", "Cd 2.332 3.965 -0.028", "Cd -2.330 1.345 -3.731", "Cd 0.001 -2.693 -3.730", "Cd 2.270 -4.003 -0.029"]}, "run_times": ["r²SCAN relaxation of the perfect crystal, in the DFT code (2 atoms): 9 s on 8 vCPUs (AMD EPYC).", "r²SCAN relaxation of a fault, with single points of it and of the perfect crystal, in the DFT code, 2 runs (10 to 28 atoms): 30 to 155 s each on 16 vCPUs (AMD EPYC).", "a search of a guest's sites and forms on the learned potential PET-MAD (120 atoms): 52 s on 16 vCPUs (AMD EPYC).", "r²SCAN runs of the wide cell without a guest, in the DFT code, 2 runs (120 atoms): 29 to 125 s each on 16 vCPUs (AMD EPYC).", "r²SCAN relaxation and single point of a guest at one site, in the DFT code, 5 runs (120 atoms): 380 to 427 s each on 16 vCPUs (AMD EPYC).", "HSE06 single points on r²SCAN's structures, in the DFT code (120 atoms): 67 s on one H100.", "PBEsol search for the perfect crystal's volume, in the DFT code (2 atoms): 4 s on 8 vCPUs (AMD EPYC).", "PBEsol single points on r²SCAN's structures, in the DFT code, 3 runs (120 atoms): 128 to 138 s each on 16 vCPUs (AMD EPYC)."]}